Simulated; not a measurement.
{"property": "nucleation of a metal on a surface: a small cluster, flat against heaped", "metal": "Mn", "atoms": 2, "substrate": "Pt(111)", "series": ["Mn clusters on Pt(111), by the number of atoms", "Clusters of 2 atoms on Pt(111), by the metal", "Clusters of 2 Mn atoms, by the substrate"], "slab": "The slab was cut from the bulk crystal, and its lowest 32 atoms are held. Its cell has 64 atoms.", "method": "Plane-wave PAW DFT, with a dipole correction, a 3×3 k-mesh and 0.15 eV of Gaussian smearing, from which the energies are extrapolated to none. r²SCAN+rVV10 (cutoff 570 eV) chose the structures. RPBE (420 eV) and PBEsol (420 eV) relaxed those again wherever they give a value, with no wider search. Each of these has its own lattice constant. In the DFT code each final energy had a search for lower electronic states with collinear spins, which doesn't try every magnetic order. There is no spin–orbit, zero-point or thermal term, and no vibrations were calculated. The free atom is in each method's lowest state, which needn't be the real atom's.", "search": "The learned potentials PET-MAD-S v1.6.0 and PET-OMat-S v1.0.0 (with D3) relaxed 200 random, grown and altered starts, and any that split or came within 4.3 Å of its periodic image was dropped. r²SCAN+rVV10 at 450 eV on a 2×2 k-mesh shifted off Γ began to relax 6 of their low structures, and went on with 4, of which 2 had the full settings. A potential also chose some of the relaxations' steps, but every structure here ends on DFT's own forces (at most 0.06 eV/Å, or 0.08 in the other relaxed methods).", "definitions": "A cluster is heaped if an atom sits on top of others, or stands over 1.2 Å above one and clearly further from the slab, so an upright one counts. Any other is called flat, and can be tilted, puckered or even three-dimensional. Either may be a saddle. One under which a bond of the slab has parted counts apart, as reacted. Reactions, alloying and defects weren't searched for. But for their difference, the energies are of the lower of flat and heaped, and a positive binding is a gain.", "known_errors": "This method missed our own marks against measurements. In r²SCAN+rVV10, dimers' binding on metals had a median error of 47% (0.09 eV; always guessing the measured median gives 34%), too strong in 6 of 14, with the right sign in 10 of 11 changes over 0.1 eV. Lone atoms' binding, nearly all on metals, had a median error of 26% (0.53 eV; always guessing the measured median gives 15%), too strong in 21 of 26, with the right sign in 48 of 62 changes over 0.1 eV. Whether the flat cluster of six is the lower gave the observed wetting in 50 of 59 pairs, and wrongly said 'wets' in 9 and 'does not wet' in 0, while guessing that metals alone are wetted gets 50. No nitride, silica or passivated face was among these. A search of twice the effort from another seed, on 25 random pairs of this sort, ended over 0.1 eV lower for 8 of 129 structures and as much higher for 1 (by at most 1.2 eV, or 11% of that one's binding against free atoms). It found 6 forms that the first hadn't, and missed 3. With a denser mesh (and a metal one layer thicker) or a wider sheet, the binding per atom of 12 clusters of four against free atoms moved by at most 0.09 eV (2%). Heaped less flat moved by at most 0.11 eV (10% of its mean size), but for one case whose new search missed the lowest heap, by 2.0 eV.", "doubts": ["Some of these results are doubtful; see the notes after them."], "energies_eV": {"binding per atom, against lone adatoms": {"r²SCAN+rVV10": -0.09, "RPBE": -0.07, "PBEsol": -0.05}, "binding of the last atom, against a lone adatom": {"r²SCAN+rVV10": -0.18, "RPBE": -0.14, "PBEsol": -0.09}, "binding per atom, against free atoms": {"r²SCAN+rVV10": 4.18, "RPBE": 3.46, "PBEsol": 4.32}}, "agreement_on_the_sign": {"binding per atom, against lone adatoms": "all 3 methods agree"}, "forms_not_found": {"heaped": "The potentials' search gave no heaped structure, so DFT tried none."}, "structures_in_r²SCAN+rVV10": {"surface_cell_ang": [[11.1, 0.0], [5.55, 9.62]], "flat": {"shape": "a line", "raised_atoms": 0, "distances_between_neighbours_ang": [3.03], "each_atom's_nearest_in_the_slab_ang": ["Pt 2.50, Pt 2.51, Pt 2.56", "Pt 2.50, Pt 2.51, Pt 2.56"], "heights_over_the_clean_slab's_highest_atom_but_H_ang": [1.96, 1.96], "largest_move_of_a_slab_atom_but_H_ang": 0.12, "bader_charge_e": 1.63, "atoms'_Hirshfeld_moments_muB": [4.6, -4.6], "moment_of_the_cell_muB": 0.0, "work_function_eV": 4.46, "binding_within_the_cluster_lifted_off_and_frozen_eV": 0.32, "binding_of_that_frozen_cluster_to_the_slab_eV": 8.05, "distance_to_its_periodic_image_ang": 8.1, "atoms_from_its_middle_ang": ["Mn 0.76 1.31 0.00", "Mn -0.76 -1.31 0.00"], "nearest_slab_atoms_ang": ["Pt 2.20 2.01 -1.92", "Pt -0.64 -2.91 -1.92", "Pt -0.71 2.02 -1.91", "Pt -2.10 -0.40 -1.91", "Pt 0.79 -0.46 -1.85"]}}, "lone_adatom": {"binding_against_the_free_atom_eV": {"r²SCAN+rVV10": 4.27, "RPBE": 3.53, "PBEsol": 4.36}, "in_r²SCAN+rVV10": {"each_atom's_nearest_in_the_slab_ang": ["Pt 2.51, Pt 2.51, Pt 2.51"], "heights_over_the_clean_slab's_highest_atom_but_H_ang": [1.93], "largest_move_of_a_slab_atom_but_H_ang": 0.08, "bader_charge_e": 0.94, "atoms'_Hirshfeld_moments_muB": [4.6], "moment_of_the_cell_muB": 3.9, "work_function_eV": 4.87}}, "free_atom's_unpaired_electrons": {"r²SCAN+rVV10": 5.0, "RPBE": 5.0, "PBEsol": 5.0}, "clean_slab_in_r²SCAN+rVV10": {"work_function_eV": 5.83}, "notes_on_the_results": {"doubts": ["The program questioned the state or energy of the clean slab in r²SCAN+rVV10 (unconfirmed_nonmagnetic_state)."]}, "run_times": ["search for a cluster's structures on the learned potential PET-MAD-S v1.6.0, 2 runs (65 to 66 atoms): 111 to 264 s each on 8 vCPUs (AMD EPYC, Intel Xeon).", "search for a cluster's structures on the learned potential PET-OMat-S v1.0.0, 2 runs (65 to 66 atoms): 49 to 112 s each on 8 vCPUs (Intel Xeon).", "r²SCAN+rVV10 points of a first look at a cluster (first steps chosen on PET-MAD-S v1.6.0, corrected to them), in the DFT code, 6 runs (65 to 66 atoms): 21 to 32 s each on one H100.", "r²SCAN+rVV10 points of a first look at a cluster (first steps chosen on PET-OMat-S v1.0.0, corrected to them), in the DFT code, 5 runs (65 to 66 atoms): 19 to 22 s each on one H100.", "r²SCAN+rVV10 points that relax a cluster (first steps chosen on PET-OMat-S v1.0.0, corrected to them), in the DFT code, 3 runs (65 to 66 atoms): 14 to 15 s each on one H100.", "r²SCAN+rVV10 points that relax a cluster (first steps chosen on PET-MAD-S v1.6.0, corrected to them), in the DFT code, 4 runs (65 to 66 atoms): 26 to 46 s each on one H100.", "r²SCAN+rVV10 points that relax a cluster, with the search for lower states (first steps chosen on PET-MAD-S v1.6.0, corrected to them), in the DFT code, 3 runs (65 to 66 atoms): 66 to 141 s each on one H100.", "r²SCAN+rVV10 points that relax a cluster, with the search for lower states (first steps chosen on PET-OMat-S v1.0.0, corrected to them), in the DFT code (66 atoms): 63 s on one H100.", "RPBE points that relax a cluster, with the search for lower states (first steps chosen on PET-MAD-S v1.6.0, corrected to them), in the DFT code, 2 runs (65 to 66 atoms): 33 to 38 s each on one H100.", "PBEsol points that relax a cluster, with the search for lower states (first steps chosen on PET-MAD-S v1.6.0, corrected to them), in the DFT code, 2 runs (65 to 66 atoms): 32 to 47 s each on one H100.", "r²SCAN+rVV10 single points of a cluster lifted off its slab, with the search for lower states, in the DFT code (2 atoms): 14 s on one H100.", "r²SCAN+rVV10 relaxation of a bulk metal in the DFT code (1 atoms): 10 s on 8 vCPUs (AMD EPYC).", "r²SCAN+rVV10 relaxation of a clean slab (64 atoms): 1,305 s on 16 vCPUs (AMD EPYC).", "test of whether clusters break a slab's bonds, on the learned potential PET-MAD-S v1.6.0 (68 atoms): 115 s on 4 vCPUs (Intel Xeon).", "test of whether clusters break a slab's bonds, on the learned potential PET-OMat-S v1.0.0 (68 atoms): 68 s on 4 vCPUs (AMD EPYC).", "RPBE relaxation of a bulk metal in the DFT code (1 atoms): 8 s on 8 vCPUs (AMD EPYC).", "RPBE relaxation of a clean slab, 2 runs (64 atoms): 14 to 230 s each on 16 vCPUs (AMD EPYC).", "PBEsol relaxation of a bulk metal in the DFT code (1 atoms): 7 s on 8 vCPUs (AMD EPYC).", "PBEsol relaxation of a clean slab, 2 runs (64 atoms): 18 to 236 s each on 16 vCPUs (AMD EPYC).", "r²SCAN+rVV10 single point of a clean slab, with the search for lower states, in the DFT code (64 atoms): 1,321 s on 16 vCPUs (AMD EPYC).", "r²SCAN+rVV10 states of a free atom in the DFT code (1 atoms): 38 s on 8 vCPUs (AMD EPYC).", "RPBE single point of a clean slab, with the search for lower states, in the DFT code (64 atoms): 271 s on 16 vCPUs (AMD EPYC).", "RPBE states of a free atom in the DFT code (1 atoms): 13 s on 8 vCPUs (AMD EPYC).", "PBEsol single point of a clean slab, with the search for lower states, in the DFT code (64 atoms): 246 s on 16 vCPUs (AMD EPYC).", "PBEsol states of a free atom in the DFT code (1 atoms): 10 s on 8 vCPUs (AMD EPYC)."]}